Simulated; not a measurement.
{"series": "Ordered monolayers: R–COOH → RCOO* + ½ H₂; bare Mo(110); 2.86 molecules per nm²", "what_changes": "the tail", "about": "These values are gathered from the members' own records, and the series may have further members that aren't given here. A pair of members is compared in the methods that have both. The methods disagree on it if two put it in opposite orders, each by more than any stated margin, and it's otherwise too close to tell if one is within that margin. Signs are counted likewise. A percentage is null where the mean size is within the margin. Agreement between methods doesn't show that they're right.", "quantities": [{"quantity": "the energy of the equation, per molecule, in eV", "methods_and_checks": ["Plane-wave PAW DFT in VASP 6.6.1, at 0 K with no vibrations. rev-vdW-DF2 relaxed the structures, and r²SCAN+rVV10, optB88-vdW and BEEF-vdW are single points on those. These calculations missed our marks against measured monolayers, as their changes of work function are off by 69 to 87%, mostly too negative, and their energies are unchecked. A second, harder search of 55 random layers found a packing over 0.1 eV lower for 3 of them, by up to 0.3 eV (16%). It moved their changes of work function, which depend strongly on the packing, by about 0.14 eV (12%) on average, and by up to 1.6 eV."], "members": [{"member": "R = 1H,1H,2H,2H-perfluorohexyl", "note": "A carboxylate has bent over, and binds through its carbon too, with two single C–O bonds. Its dipole is unlike the upright form's.", "rev-vdW-DF2": -2.7, "r²SCAN+rVV10": -2.9, "optB88-vdW": -2.97, "BEEF-vdW": -2.21}, {"member": "R = 1H,1H,2H,2H-perfluorodecyl", "note": "A carboxylate has bent over, and binds through its carbon too, with two single C–O bonds. Its dipole is unlike the upright form's.", "rev-vdW-DF2": -2.93, "r²SCAN+rVV10": -3.23, "optB88-vdW": -3.45, "BEEF-vdW": -2.54}], "agreement": {"margin": 0.1, "all methods": {"on_each_member's_sign": {"agree": 2, "disagree": 0}, "on_each_pair's_order": {"agree": 1, "disagree": 0}}, "r²SCAN+rVV10 against rev-vdW-DF2": {"on_each_member's_sign": {"agree": 2, "disagree": 0}, "on_each_pair's_order": {"agree": 1, "disagree": 0}, "mean_difference": -0.25, "mean_absolute_difference_as_percent_of_the_mean_size": 8.9, "mean_absolute_difference_in_changes_between_members_as_percent_of_their_mean_size": 43.5}, "optB88-vdW against rev-vdW-DF2": {"on_each_member's_sign": {"agree": 2, "disagree": 0}, "on_each_pair's_order": {"agree": 1, "disagree": 0}, "mean_difference": -0.395, "mean_absolute_difference_as_percent_of_the_mean_size": 14.0, "mean_absolute_difference_in_changes_between_members_as_percent_of_their_mean_size": 108.7}, "BEEF-vdW against rev-vdW-DF2": {"on_each_member's_sign": {"agree": 2, "disagree": 0}, "on_each_pair's_order": {"agree": 1, "disagree": 0}, "mean_difference": 0.44, "mean_absolute_difference_as_percent_of_the_mean_size": 15.6, "mean_absolute_difference_in_changes_between_members_as_percent_of_their_mean_size": 43.5}}}, {"quantity": "the change of work function, in eV", "methods_and_checks": ["Plane-wave PAW DFT in VASP 6.6.1, at 0 K with no vibrations. rev-vdW-DF2 relaxed the structures, and r²SCAN+rVV10, optB88-vdW and BEEF-vdW are single points on those. These calculations missed our marks against measured monolayers, as their changes of work function are off by 69 to 87%, mostly too negative, and their energies are unchecked. A second, harder search of 55 random layers found a packing over 0.1 eV lower for 3 of them, by up to 0.3 eV (16%). It moved their changes of work function, which depend strongly on the packing, by about 0.14 eV (12%) on average, and by up to 1.6 eV."], "members": [{"member": "R = 1H,1H,2H,2H-perfluorohexyl", "note": "A carboxylate has bent over, and binds through its carbon too, with two single C–O bonds. Its dipole is unlike the upright form's.", "rev-vdW-DF2": 0.65, "r²SCAN+rVV10": 0.59, "optB88-vdW": 0.71, "BEEF-vdW": 0.81}, {"member": "R = 1H,1H,2H,2H-perfluorodecyl", "note": "A carboxylate has bent over, and binds through its carbon too, with two single C–O bonds. Its dipole is unlike the upright form's.", "rev-vdW-DF2": 0.2, "r²SCAN+rVV10": 0.14, "optB88-vdW": 0.24, "BEEF-vdW": 0.34}], "agreement": {"margin": 0.3, "all methods": {"on_each_member's_sign": {"agree": 1, "disagree": 0, "too_close_to_tell": 1}, "on_each_pair's_order": {"agree": 1, "disagree": 0}}, "r²SCAN+rVV10 against rev-vdW-DF2": {"on_each_member's_sign": {"agree": 1, "disagree": 0, "too_close_to_tell": 1}, "on_each_pair's_order": {"agree": 1, "disagree": 0}, "mean_difference": -0.06, "mean_absolute_difference_as_percent_of_the_mean_size": 14.1, "mean_absolute_difference_in_changes_between_members_as_percent_of_their_mean_size": 0.0}, "optB88-vdW against rev-vdW-DF2": {"on_each_member's_sign": {"agree": 1, "disagree": 0, "too_close_to_tell": 1}, "on_each_pair's_order": {"agree": 1, "disagree": 0}, "mean_difference": 0.05, "mean_absolute_difference_as_percent_of_the_mean_size": 11.8, "mean_absolute_difference_in_changes_between_members_as_percent_of_their_mean_size": 4.4}, "BEEF-vdW against rev-vdW-DF2": {"on_each_member's_sign": {"agree": 1, "disagree": 0, "too_close_to_tell": 1}, "on_each_pair's_order": {"agree": 1, "disagree": 0}, "mean_difference": 0.15, "mean_absolute_difference_as_percent_of_the_mean_size": 35.3, "mean_absolute_difference_in_changes_between_members_as_percent_of_their_mean_size": 4.4}}}]}